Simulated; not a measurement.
{"reaction": "NbBr5 + HI → NbBr4I + HBr", "what": "Protolysis in the gas: the I of HI takes the place of Br on Nb, and that leaves with its H.", "about": "One reaction of two uncharged molecules in the gas. The first is a precursor for atomic layer or chemical vapour deposition, a fragment of one or the product of its earlier exchanges, and the other a co-reactant, etchant, by-product or radical that it may meet. Such reactions run where doses overlap, and are only analogues of those on a surface. The reaction was listed by rule, so the same pair may react faster in another way, and its molecules may never have been made. Each is taken as a monomer, though some, such as BH3 and many of Al's, dimerise. Formulas show which atoms are joined, and no multiple bonds.", "method": {"program": "PySCF 2.15.1, in Gaussian basis sets with density fitting. Elements beyond Kr have scalar-relativistic core potentials, and lighter ones no relativity.", "search": "The learned potential OrbMol-v2 searched each molecule's shapes, conformers and spins. It sought the path from random guesses with the bonds half made, and by drawing the free molecules together, and followed each saddle down on both sides. Isomers of one complex are taken to interconvert freely.", "structures": "The lowest few forms of each molecule and the lowest path's saddles were relaxed in ωB97X-D3(BJ), in def2-TZVP with def2-SVP on C and H. So were that path's intermediates, and the reactants' complex and the deepest one where the potential binds them by over 34 kJ/mol, in one whole spin. That functional also gave the harmonic vibrations (by finite differences), the dipoles, the Mayer bond orders and the Hirshfeld charges, whose free atoms are spherical, spin-restricted Hartree–Fock ones.", "energies": "Single points on those structures in def2-TZVPD, with no counterpoise correction. ωB97M-V is the main method, and each molecule has the spin that is lowest in it. Open shells are unrestricted, and so is a singlet saddle, pair's complex or molecule with a partly filled d shell, where ωB97X-D3(BJ) finds that lower. Those states were tested for stability only in that functional, from which the others start. The d⁰ molecules of Cr, Ru and Os were tested too, unless a doubt says otherwise, but are taken as open shells only where all four functionals prefer that by 8 kJ/mol or more, since exact exchange favours it. Other singlet molecules are restricted and untested. r²SCAN has no exact exchange, and usually puts barriers too low. Spin–orbit coupling is left out, but for the levels of free O, OH and halogen atoms, which are from separate first-order PBE0 runs in our DFT code.", "CCSD(T)": "On restricted Hartree–Fock orbitals with a frozen core, in def2-TZVPP, plus MP2's change on going to def2-QZVPP. It isn't extrapolated to a complete basis. Transition metals' outer s and p shells, and the d shells of Ga to Br and In to I, are correlated in these valence bases with no counterpoise correction, which overbinds their saddles and complexes (by up to 26 kJ/mol, or 39%, in a few tests in MP2).", "thermal_terms": "Ideal gases at 1 bar, of rigid rotors with unscaled harmonic vibrations, each in one conformer. The entropy of modes under about 100 cm⁻¹ is damped by Grimme's formula. All the methods share these terms.", "rates": "Transition-state theory from the free reactants over each saddle, with Eckart's tunnelling. That is in series with their meeting, as hard spheres 5 Å across, and with the products' parting, by detailed balance with such a meeting (or for a single product, with its falling apart at kT/h). They're forward rates, in the limit of high pressure, with any complex in a steady state. An error of 10 kJ/mol changes one eightfold at 300 °C. The shared entropies' error can be tenfold too, and isn't in the spread."}, "known_errors": ["Against measurements on small molecules, ωB97M-V missed three of our five marks. Its reaction enthalpies are off by 7 kJ/mol on average (8%) in 27 cases with no transition metal, which passed, and by 20 (24%) in 14 with one, which missed. Its 16 rates of abstraction are off threefold on average, which passed. Its 12 other rates are off twentyfold, and their changes between like cases by 106%, which missed. The worst are its only two of transition metals: Ti(NMe2)4 with NH3 is ten million times too slow, for no known reason, and Fe(CO)4 with H2, which changes spin, 20,000 times too fast. Its 20 activation energies are off by 7 kJ/mol (42%), which missed. In that order CCSD(T), which lacks that Ti case, is off by 6%, 16%, elevenfold, eightfold and 21%. Four more cases have no calculated rate. Nearly all the rates are of silanes and germanes, and none is of Mo, W, Ru, Rh or Ir, nor of an exchange between centres, a silylation, an addition to an oxo or a transfer of O.", "In 47 random cases with a rate, most of them small, a separate search from other random starts gave one over ten times higher in 1 (2%), by 300,000 times, and over ten times lower in 2.", "DFT refines only the potential's lowest saddle for a stage, unless that fails. "], "molecules": {"NbBr5": {"spin": "singlet", "reacting_bonds": ["Nb–Br 2.45 Å, order 1.16"], "charges_e": ["Nb +0.61"], "dipole_D": 0.01, "symmetry_number": 6}, "HI": {"spin": "singlet", "reacting_bonds": ["H–I 1.61 Å, order 0.99"], "dipole_D": 0.51, "symmetry_number": 1}, "NbBr4I": {"spin": "singlet", "reacting_bonds": ["Nb–I 2.60 Å, order 1.29"], "charges_e": ["Nb +0.58"], "dipole_D": 0.32, "symmetry_number": 2}, "HBr": {"spin": "singlet", "reacting_bonds": ["H–Br 1.42 Å, order 0.99"], "dipole_D": 0.95, "symmetry_number": 1}}, "reaction_enthalpy_at_298_K_kJ_mol": {"ωB97M-V": 9.2, "PW6B95-D3(BJ)": 4.5, "PBE0-D3(BJ)": 5.0, "r²SCAN-D4": 9.1, "CCSD(T)": 2.3, "range": "6.9 kJ/mol, of values near zero", "signs": "agree"}, "of_which_zero_point_kJ_mol": 1.3, "reaction_entropy_at_298_K_J_mol_K": 7.4, "ωB97M-V_reaction_free_energy_at_1_bar_kJ_mol": {"100 °C": 6.5, "200 °C": 5.9, "300 °C": 5.4, "400 °C": 4.9}, "paths": [{"whole_spin": "singlet", "tries": 192, "path": "The lowest found. A lower one may exist.", "stages": [{"saddle_between": "the reactants' complex and the products' complex, by descents in DFT", "imaginary_mode_cm-1": "546i", "enthalpy_over_the_free_reactants_at_298_K_kJ_mol": {"ωB97M-V": 26.8, "PW6B95-D3(BJ)": 12.1, "PBE0-D3(BJ)": 7.7, "r²SCAN-D4": 13.5, "CCSD(T)": 14.9, "range": "19.1 kJ/mol, 127% of their mean size", "signs": "agree"}, "of_which_zero_point_kJ_mol": -3.4, "entropy_at_298_K_J_mol_K": -146.7, "parting": ["Nb–Br 2.71 Å, order 0.70", "H–I 1.83 Å, order 0.51"], "forming": ["Nb–I 2.92 Å, order 0.72", "H–Br 1.74 Å, order 0.38"], "charge_on_the_first_reactants_atoms_e": -0.01, "structure_Å": "Nb 0.00 0.00 0.00; Br 0.77 2.05 1.06; Br -1.38 -1.84 -0.80; Br -1.40 -0.32 2.29; Br 1.75 -1.38 0.86; Br 0.75 0.63 -2.18; I -2.44 1.55 -0.42; H -2.31 0.70 1.20"}]}], "rates": {"°C": [100, 200, 300, 400], "log10_rate_constant_cm3_per_molecule_and_s": {"ωB97M-V": [-17.8, -16.9, -16.2, -15.8], "PW6B95-D3(BJ)": [-15.7, -15.2, -14.9, -14.6], "PBE0-D3(BJ)": [-15.1, -14.8, -14.5, -14.3], "r²SCAN-D4": [-15.9, -15.4, -15.0, -14.7], "CCSD(T)": [-16.1, -15.6, -15.2, -14.9], "range": [2.7, 2.1, 1.7, 1.5]}, "ωB97M-V_log10_chance_per_collision": [-8.1, -7.3, -6.7, -6.2], "ωB97M-V_limited_at_300_°C_by": "a saddle", "ωB97M-V_tunnelling_factor_at_the_highest_saddle": [1.2, 1.1, 1.1, 1.1]}, "run_times": ["search over shapes, conformers and spins, with the learned potential OrbMol-v2, 4 runs (2 to 6 atoms): 7 to 20 s each on 4 vCPUs (AMD EPYC, Intel Xeon).", "ωB97X-D3(BJ) relaxations and vibrations, and single points in four functionals, in PySCF, 2 runs (6 atoms): 955 to 1,966 s each on 8 vCPUs (AMD EPYC).", "ωB97X-D3(BJ) relaxations and vibrations, and single points in four functionals, in PySCF, 2 runs (2 atoms): 10 to 11 s each on 4 vCPUs (AMD EPYC).", "search for a reaction's path, with the learned potential OrbMol-v2, 2 runs (8 atoms): 161 to 169 s each on 16 vCPUs (AMD EPYC, Intel Xeon).", "ωB97X-D3(BJ) saddle search and vibrations, and single points in four functionals, in PySCF (8 atoms): 4,397 s on 16 vCPUs (AMD EPYC).", "CCSD(T) in a triple-zeta basis, and MP2 in that and a quadruple-zeta one, in PySCF, 3 runs (6 to 8 atoms): 1,318 to 6,577 s each on 32 vCPUs (AMD EPYC).", "CCSD(T) in a triple-zeta basis, and MP2 in that and a quadruple-zeta one, in PySCF, 2 runs (2 atoms): 5 to 6 s each on 4 vCPUs (AMD EPYC)."]}